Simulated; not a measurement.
{"formula": "Pt7InB2", "space_group": "C222", "property": "plasma frequency and Fermi velocity", "method": {"name": "r²SCAN", "program": "The DFT code and BoltzTraP2 26.3.1", "known_error": "In our tests on 28 metals, its plasma frequencies missed the measured ones by 13% in the median and were mostly too high, most of all in the magnets Fe and FeSn, at 1.7 and 2.6 times the measured."}, "notes": ["BoltzTraP2 interpolated the bands from 623 irreducible k-points. The sums over the Fermi surface are at 300 K, without spin–orbit coupling. The plasma frequency is Drude's, unscreened. All electrons are taken to have one mean free path λ, which isn't calculated. Correlations that make electrons heavier are left out."], "values": {"plasma_frequency_eV": 4.08, "rms_fermi_velocity_1e5_m_per_s": 4.79, "resistivity_times_mean_free_path_1e-16_ohm_m2": 15.3, "lowest_plasma_frequency_eV": 2.9, "highest_plasma_frequency_eV": 4.65, "resistivity_times_mean_free_path_along_best_axis_1e-16_ohm_m2": 12.3, "resistivity_times_mean_free_path_along_worst_axis_1e-16_ohm_m2": 24.5}, "structure": {"cell": {"a": 3.951, "b": 18.624, "c": 3.921}, "sites": [["Pt", "2a", 0, 0, 0], ["Pt", "4g", 0, 0.3854, 0], ["Pt", "4h", 0, 0.1144, 0.5], ["Pt", "4k", 0.25, 0.25, 0.7419], ["In", "2c", 0.5, 0, 0.5], ["B", "4g", 0, 0.1649, 0]], "relaxed_in": "r²SCAN", "starting_structure": "a guess, made by putting other elements into another crystal's structure, and relaxing or resizing it with learned potentials"}, "ground_state": {"method": "r²SCAN", "program": "dft", "energy_above_hull_meV_per_atom": 0, "magnetic_order": "none"}, "notes_on_the_results": {"notes": ["The plasma frequency is 4.65 eV along c, 4.46 along a and 2.90 along b, with a root mean square of 4.08. On their own k-mesh, these sums have 0.40 states per eV and atom at the Fermi level.", "The resistivity times λ is 12.3 × 10⁻¹⁶ Ω m² along c, 13.5 along a and 24.5 along b, with a harmonic mean of 15.3."]}, "run_times": {"this_property": ["r²SCAN single point with band energies, 5 runs (10 atoms, 360 k-points): from 13 s (bands at 108 k-points) to 28 s (bands at 623 k-points) on 16 vCPUs (AMD EPYC), summing to 1.8 min.", "BoltzTraP2, band interpolation and Boltzmann transport, 3 runs (10 atoms, 5 bands): from 6 s (108 irreducible k-points) to 8 s (623 irreducible k-points) on 4 vCPUs (AMD EPYC), summing to 20 s.", "Together these used 30 vCPU-minutes."]}}